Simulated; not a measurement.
{"formula": "CaLaAu", "space_group": "P-62m", "property": "magnetic ground state among collinear orders", "method": {"name": "r²SCAN", "program": "dft", "known_error": "On metals with no moment on V to Ni or in an f shell in our tests, it told rightly whether a magnet has a net moment or is an antiferromagnet in 4 of 7, gave moments to 7 of 18 that have no magnetic order, and made weak magnets' moments several times too large. Its competing phases and elements may have used any of our builds. Put on one zero, their energies agreed within 0.13 meV per atom in nine of ten, but about one magnetic run in fifty ended in another state."}, "notes": ["The moments are spins alone, and a site's is that within a sphere whose radius is about 0.4 of its atom's shortest bond.", "The values with spin–orbit coupling rest on a further run, with no atom moved and the spins started along c. All the others leave it out.", "The polarisation is averaged over about 0.1 eV.", "This is the lowest state found from seven collinear starts."], "caution": "Some of these results are doubtful; see the notes after them.", "structure": {"cell": {"a": 7.778, "c": 5.058}, "sites": [["Ca", "3f", 0.259, 0, 0], ["La", "3g", 0.5962, 0, 0.5], ["Au", "1b", 0, 0, 0.5], ["Au", "2c", "1/3", "2/3", 0]], "relaxed_in": "r²SCAN", "starting_structure": "a guess, made by putting other elements into another crystal's structure, and relaxing or resizing it with learned potentials"}, "values": {"magnetic_order": "ferromagnetic", "kind_of_order_is_decided_in_this_method": false, "net_moment_μB_per_formula_unit": 0.23, "magnetisation_T": 0.031, "site_moments_μB": {"La": 0.05}, "spin_polarisation_at_fermi_level_percent": 13, "with_spin_orbit": {"net_spin_moment_μB_per_formula_unit": 0.0}, "without_it_on_the_same_k_points": {"net_spin_moment_μB_per_formula_unit": 0.06}}, "ground_state": {"method": "r²SCAN", "program": "dft", "energy_above_hull_meV_per_atom": 71}, "notes_on_the_results": {"notes": ["Its moments are too faint for the states to be ranked, so the kind of order isn't decided.", "DFT often gives a metal weak moments that the real one lacks, so this one's may not be real.", "Its states at the Fermi level have no value with spin–orbit coupling, since the ground state and the further runs with it and without it don't all have the same net moment, which may or may not be the coupling's doing.", "The moments vanish in a run with spin–orbit coupling, so the magnetic order that is given may exist only without it."]}}